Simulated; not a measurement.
{"formula": "VMo2B4", "space_group": "Immm", "property": "plasma frequency and Fermi velocity", "method": {"name": "r²SCAN", "program": "The DFT code and BoltzTraP2 26.3.1", "known_error": "In our tests on 28 metals, its plasma frequencies missed the measured ones by 13% in the median and were mostly too high, most of all in the magnets Fe and FeSn, at 1.7 and 2.6 times the measured."}, "notes": ["BoltzTraP2 interpolated the bands from 3474 irreducible k-points. The sums over the Fermi surface are at 300 K, without spin–orbit coupling, averaged over magnetic domains. The plasma frequency is Drude's, unscreened. All electrons are taken to have one mean free path λ, which isn't calculated. Correlations that make electrons heavier are left out.", "These are the figures of the magnetic order that is given, and can change much with that order."], "caution": "The crystal's structure or ground state is in some doubt; see the notes after the results.", "values": {"plasma_frequency_eV": 4.92, "rms_fermi_velocity_1e5_m_per_s": 5.01, "resistivity_times_mean_free_path_1e-16_ohm_m2": 11.0, "lowest_plasma_frequency_eV": 4.62, "highest_plasma_frequency_eV": 5.24, "resistivity_times_mean_free_path_along_best_axis_1e-16_ohm_m2": 10.3, "resistivity_times_mean_free_path_along_worst_axis_1e-16_ohm_m2": 12.1}, "structure": {"cell": {"a": 3.042, "b": 3.094, "c": 13.746}, "sites": [["V", "2a", 0, 0, 0], ["Mo", "4j", 0.5, 0, 0.1847], ["B", "4i", 0, 0, 0.4375], ["B", "4j", 0.5, 0, 0.37]], "relaxed_in": "r²SCAN", "starting_structure": "a guess, made by putting other elements into a structure that a learned potential had relaxed, and scaling its cell"}, "ground_state": {"method": "r²SCAN", "program": "dft", "energy_above_hull_meV_per_atom": 24, "magnetic_order": "antiferromagnetic", "kind_of_order_is_decided_in_this_method": false}, "notes_on_the_results": {"notes": ["The plasma frequency is 5.24 eV along b, 4.89 along c and 4.62 along a, with a root mean square of 4.92. On their own k-mesh, these sums have 0.34 states per eV and atom at the Fermi level.", "The resistivity times λ is 10.3 × 10⁻¹⁶ Ω m² along b, 10.7 along c and 12.1 along a, with a harmonic mean of 11.0.", "The remaining notes are on the crystal's structure and ground state.", "The magnetic order is undecided, since the lowest states are too close to rank with confidence. Only some starts reach its moments, and DFT often gives such a metal moments that the real one lacks, so this one's may not be real."]}, "run_times": {"this_property": ["r²SCAN single point with band energies, 12 runs (14 atoms, 800 k-points, spin-polarised): from 27 s (bands at 183 k-points) to 47 s (bands at 695 k-points) on 16 vCPUs (AMD EPYC), summing to 7.8 min.", "BoltzTraP2, band interpolation and Boltzmann transport, 3 runs (14 atoms, 16 bands): from 9 s (183 irreducible k-points) to 16 s (1,241 irreducible k-points) on 4 vCPUs (AMD EPYC), summing to 34 s.", "BoltzTraP2, band interpolation and Boltzmann transport (14 atoms, 16 bands, 3,474 irreducible k-points): 35 s on 32 vCPUs (AMD EPYC).", "Together these used 2.4 vCPU-hours."]}}